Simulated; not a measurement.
{"material": "Pm-3n Nb₃Pt(111) on R-3m KLaS₂(0001)", "family": "metals on semiconductors and insulators", "design": {"substrate": "KLaS2", "film": "Nb3Pt", "fit": 1}, "method": "One abrupt interface between two stoichiometric slabs in vacuum, at 0 K, with the film strained to the substrate. Indices are on the axes of each space group's standard setting. Each crystal was relaxed beforehand in r²SCAN+rVV10 in VASP. The learned potential PET-MAD ranked its faces and endings, and with D3 chose the arrangement, and but for magnetic metals and some other magnets set the film's thinning and inner displacements and each slab's far face, which DFT holds as they are. r²SCAN+rVV10 in our DFT code (PAW, 480 eV, dipole correction) relaxed up to 6 Å on each side of the interface, and the same atoms of each slab alone, for up to three pairs of endings. The values are those of the pair with the highest work of separation less the cost of its two cuts, which is the potential's less what the bare slabs gain in DFT. Band edges are those of the unstrained bulk crystals in HSE06, plus any spin–orbit shift from r²SCAN in VASP, lined up by the atoms' potentials in each slab's middle, and followed to the interface along any field there.", "check_against_measurements": {"summary": "The barriers were compared with published measurements on 249 pairs, whatever face was measured and with a pair's two barriers related by its measured gap, and were 0.45 eV off for electrons and 0.53 for holes (root mean square), with the largest misses on wide gaps. Their differences between two substrates under one metal beat predicting none, though for electrons only narrowly without the gaps of over 5 eV, but those between two metals on one substrate didn't: they were 0.44 eV off against 0.38, though 70% of those measured at 0.2 eV or more had the right sign. The works were compared with those of 62 pairs, mostly from liquid drops on ceramics or glass and then raised by 28% (the median by which the solid metals' calculated surface energies exceed their liquids' measured surface tensions), and were 0.76 J/m² too high on average, most of all on nitrides, SiC and diamond, and their differences were worse than predicting none (1.04 against 0.54 J/m²). The dipole is unchecked. Where two metals' barriers were calculated to differ by 0.65 eV or more, the measured difference was typically a third of that, so a ranking of metals is the calculation's, and may not hold in real contacts. The 25 electron barriers that were calculated at 0.6 eV or less, with 1.5 eV or more for holes, were 0.5 eV too low on average. About a fifth of the library was added after this comparison: most of its magnets, ordered alloys and semimetals, every crystal of over 24 atoms, and those with Pr, Nd or a noble gas. Eleven electron barriers with those metals, seven of them Cr's, were then 0.77 eV off, or 0.43 without Cr on BN, which was 2.2 eV too low. Three more were stopped unfinished.", "properties": {"electron barrier": {"bar": "missed, with an error in a change of substrate of 0.63 eV, against a bar of 0.40 and 1.31 for predicting no change", "least_change_taken_as_resolved": "0.65 eV"}, "hole barrier": {"bar": "missed, with an error in a change of substrate of 0.80 eV, against a bar of 0.40 and 1.71 for predicting no change", "least_change_taken_as_resolved": "0.8 eV"}}, "failed": {"a barrier's change between two metals on one substrate": "an error of 0.44 eV, against a bar of 0.40 and 0.38 for predicting no change", "work of separation": "an error in a change of 1.04 J/m², against a bar of 0.45 and 0.54 for predicting no change"}}, "known_limit": "Against measurements of liquid metals on crystals with a gap, this method's works of separation did worse than predicting no change. They are those of ideal, clean faces, and can be many times the measured ones, above all on diamond, SiC and nitrides. Our DFT code often warns that a k-mesh, which is shifted off Γ, lacks the crystal's symmetry. For 107 bulk crystals with that warning, the HSE06 gaps were within 0.1 eV of VASP's. Its effect on the slabs is untested.", "warnings": ["KLaS₂'s bare levels, and so the dipole, are those of its partly filled plane, and may be far from a real surface's.", "Nothing tests whether the two crystals would react, or whether this interface could be grown. Other faces, endings or oxygen contents can give very different values."], "caution": "Some of these results are doubtful; see the notes after them.", "substrate": {"formula": "KLaS2", "space_group": "R-3m", "lattice_lengths_A": [4.272, 4.272, 21.785], "face": "(0001)", "cells_in_the_ending": 2, "outer_planes_before_relaxing": "K, S₂ at 2.1 Å", "hse06_gap_eV": 3.45, "r2scan_rvv10_gap_without_spin_orbit_coupling_eV": 2.95, "spin_orbit_coupling_included": true, "bare_ionisation_energy_eV": 3.09, "bare_electron_affinity_eV": -0.35}, "film": {"formula": "Nb3Pt", "space_group": "Pm-3n", "lattice_lengths_A": [5.159, 5.159, 5.159], "face": "(111)", "cells_in_the_ending": 1, "outer_planes_before_relaxing": "Nb₃, Pt at 0.7 Å, Nb₃ at 1.5 Å, Pt at 2.2 Å", "note": "The lattice lengths are the unstrained crystal's, and the bare levels the strained film's.", "bare_work_function_eV": 3.89}, "fit": "2 cells of Nb₃Pt(111) on 6 of KLaS₂(0001), with [10-1] along [1-100], in 94.8 Å² and 136 atoms; the film is strained by +1.4% and +1.4% in the plane and −1.9% along its normal", "values": {"electron_barrier_eV": 0.09, "hole_barrier_eV": 3.35, "work_of_separation_J_per_m2": 0.6, "shortest_distance_across_A": 2.68, "interface_dipole_eV": 4.15}, "standard_errors": {"electron_barrier_eV": 0.08, "hole_barrier_eV": 0.08, "interface_dipole_eV": 0.08}, "definitions": {"electron_barrier_eV": "The substrate's conduction edge less the Fermi level.", "hole_barrier_eV": "The Fermi level less the substrate's valence edge.", "work_of_separation_J_per_m2": "The energy to part the interface into two relaxed slabs, with the film still strained.", "shortest_distance_across_A": "The shortest distance between an atom of the substrate and one of the film.", "interface_dipole_eV": "How far joining raises the film's levels against the substrate's, from where a common vacuum level puts them.", "standard_errors": "Rough allowances for tied endings, a field in a slab, charge in r²SCAN's bands or a semimetal's gap on the k-mesh. They aren't statistical, and leave out the method's own error."}, "search": ["the learned potential PET-MAD, with D3's dispersion, relaxed 32 placings of 2 pairs of endings, and has a work of separation of 0.47 J/m² for this one", "KLaS₂(0001) is made neutral by a partly filled outer plane, and ends, before relaxing and in 2 cells of its face, in K, S₂ at 2.1 Å", "Nb₃Pt ends, before relaxing and in one cell of its face, in Nb₃, Pt at 0.7 Å, Nb₃ at 1.5 Å, Pt at 2.2 Å"], "other_endings": ["in the same DFT with Nb₃Pt ending in Pt, Nb₃ at 0.7 Å, Pt at 1.5 Å, Nb₃ at 2.2 Å, which ranks 0.23 J/m² behind: electron barrier 2.25 eV, hole barrier 1.20 eV, dipole +2.12 eV and work of separation 0.37 J/m² (its joined cell's furthest atom, of K, moved 0.48 Å)"], "bonding": "shortest distance across 2.68 Å (Nb–S, the film's atom first); contacts within 1.17 times their covalent radii and 0.7 Å of both atoms' shortest: Nb–S 3.2 per nm² at 2.68–2.92 Å, Nb–K 13.7 per nm² at 2.98–3.50 Å, Pt–K 2.1 per nm² at 3.45–3.52 Å", "structure": {"cell_A": [[-6.408, -3.7, 0.0], [6.408, -11.099, 0.0], [0.0, 0.0, 48.0]], "symbols": "K S S La La S S K K S S La La S S K K S S La La S S K K S S La La S S K K S S La La S S K K S S La La S S K K S S La La S S K K S S La La S S K K S S La La S S K Pt Nb Nb Nb Pt Nb Nb Nb Pt Nb Nb Nb Pt Nb Nb Nb Pt Nb Nb Nb Pt Nb Nb Nb Pt Nb Nb Nb Pt Nb Nb Nb Pt Nb Nb Nb Pt Nb Nb Nb Pt Nb Nb Nb Pt Nb Nb Nb Pt Nb Nb Nb Pt Nb Nb Nb Pt Nb Nb Nb Pt Nb Nb Nb", "substrate_atoms": 72, "positions_from_the_learned_potential_A": [[-0.03, -7.42, 7.15], [-2.11, -8.62, 8.96], [-0.04, -4.95, 8.88], [2.15, -6.16, 10.41], [-2.16, -6.18, 10.5], [0.03, -7.38, 12.0], [2.11, -3.72, 12.0], [0.0, -4.93, 14.05], [-2.14, -8.63, 14.05], [-2.14, -6.17, 16.14], [2.14, -6.17, 16.14], [2.14, -3.7, 17.68], [0.0, -7.4, 17.68], [0.0, -4.93, 19.22], [-2.14, -8.63, 19.22], [2.14, -6.17, 21.31], [-2.14, -6.17, 21.31], [-0.02, -7.39, 23.37], [2.13, -3.69, 23.39], [-2.17, -8.65, 24.94], [0.01, -4.93, 24.95], [2.14, -6.19, 26.45], [-2.13, -6.19, 26.45], [0.06, -7.59, 28.09], [-2.17, -3.72, 7.15], [-4.25, -4.92, 8.96], [4.23, -12.35, 8.88], [0.02, -2.46, 10.41], [2.11, -13.58, 10.5], [-2.11, -3.68, 12.0], [6.38, -11.11, 12.0], [-2.14, -1.23, 14.05], [-4.27, -4.93, 14.05], [-4.27, -2.47, 16.14], [0.0, -2.47, 16.14], [0.0, -0.0, 17.68], [-2.14, -3.7, 17.68], [-2.14, -1.23, 19.22], [-4.27, -4.93, 19.22], [0.0, -2.47, 21.31], [-4.27, -2.47, 21.31], [-2.16, -3.73, 23.4], [-6.38, -3.73, 23.34], [-4.32, -4.96, 24.98], [-2.11, -1.23, 24.89], [-0.05, -2.49, 26.51], [2.09, -13.49, 26.39], [-2.44, -3.73, 28.13], [2.1, -11.12, 7.15], [0.02, -12.32, 8.96], [2.1, -8.65, 8.88], [4.29, -9.86, 10.41], [-0.02, -9.88, 10.5], [2.16, -11.08, 12.0], [4.24, -7.42, 12.0], [2.14, -8.63, 14.05], [0.0, -12.33, 14.05], [0.0, -9.87, 16.14], [4.27, -9.87, 16.14], [4.27, -7.4, 17.68], [2.14, -11.1, 17.68], [2.14, -8.63, 19.22], [0.0, -12.33, 19.22], [4.27, -9.87, 21.31], [0.0, -9.87, 21.31], [2.16, -11.09, 23.32], [-2.14, -11.07, 23.31], [-0.0, -12.33, 24.85], [2.17, -8.61, 24.84], [4.33, -9.83, 26.33], [0.03, -9.91, 26.36], [2.32, -10.9, 28.06], [0.06, -4.88, 40.85], [-4.04, -6.7, 40.36], [-2.72, -3.82, 40.36], [0.54, -7.83, 40.36], [-2.07, -8.58, 39.67], [0.16, -2.98, 39.04], [-1.63, -5.75, 39.04], [1.66, -5.93, 39.04], [2.2, -8.59, 38.16], [-2.03, -10.45, 37.58], [-0.47, -7.62, 37.58], [-3.71, -7.69, 37.59], [0.07, -4.88, 36.86], [2.2, -6.72, 36.09], [0.59, -9.52, 36.1], [-2.59, -5.82, 36.1], [-2.07, -8.58, 35.4], [0.09, -6.76, 34.67], [1.7, -3.94, 34.68], [-1.56, -3.95, 34.68], [2.21, -8.59, 33.92], [-2.09, -6.71, 33.2], [2.75, -5.85, 33.16], [-0.45, -9.5, 33.18], [0.1, -4.85, 32.66], [-4.3, -6.71, 31.67], [3.82, -7.79, 31.63], [0.67, -7.57, 31.71], [-2.04, -8.58, 31.08], [-0.12, -3.05, 30.45], [-1.32, -5.97, 30.59], [1.78, -5.49, 30.46], [0.06, -12.28, 40.85], [2.37, -10.4, 40.36], [3.68, -7.52, 40.36], [-5.87, -4.14, 40.36], [4.33, -12.28, 39.67], [0.16, -10.38, 39.04], [4.78, -9.45, 39.04], [1.66, -13.33, 39.04], [-4.21, -4.89, 38.16], [-2.03, -3.05, 37.58], [5.93, -11.32, 37.58], [2.7, -11.39, 37.59], [0.07, -12.28, 36.86], [-4.21, -3.02, 36.09], [0.59, -2.12, 36.1], [3.82, -9.52, 36.1], [4.34, -12.28, 35.4], [0.06, -14.16, 34.68], [1.68, -11.34, 34.66], [-1.58, -11.36, 34.67], [-4.22, -4.89, 33.93], [4.31, -10.44, 33.16], [-3.68, -2.15, 33.2], [-0.45, -2.09, 33.18], [0.04, -12.3, 32.66], [2.08, -10.43, 31.71], [-2.54, -4.02, 31.76], [-5.76, -3.9, 31.69], [4.29, -12.3, 31.03], [-0.29, -10.58, 30.49], [5.08, -9.73, 30.41], [1.67, -12.98, 30.53]], "relaxed_positions_A": [[-0.03, -7.42, 7.15], [-2.11, -8.62, 8.96], [-0.04, -4.95, 8.88], [2.15, -6.16, 10.41], [-2.16, -6.18, 10.5], [0.03, -7.38, 12.0], [2.11, -3.72, 12.0], [0.0, -4.93, 14.05], [-2.14, -8.63, 14.05], [-2.14, -6.17, 16.14], [2.14, -6.17, 16.14], [2.14, -3.7, 17.68], [0.0, -7.4, 17.68], [0.0, -4.93, 19.22], [-2.14, -8.63, 19.22], [2.14, -6.17, 21.31], [-2.14, -6.17, 21.31], [0.05, -7.34, 23.58], [2.14, -3.72, 23.52], [-2.12, -8.62, 25.07], [0.07, -4.92, 25.3], [2.25, -6.13, 26.68], [-2.07, -6.18, 26.78], [0.34, -7.86, 28.04], [-2.17, -3.72, 7.15], [-4.25, -4.92, 8.96], [4.23, -12.35, 8.88], [0.02, -2.46, 10.41], [2.11, -13.58, 10.5], [-2.11, -3.68, 12.0], [6.38, -11.11, 12.0], [-2.14, -1.23, 14.05], [-4.27, -4.93, 14.05], [-4.27, -2.47, 16.14], [0.0, -2.47, 16.14], [0.0, 0.0, 17.68], [-2.14, -3.7, 17.68], [-2.14, -1.23, 19.22], [-4.27, -4.93, 19.22], [0.0, -2.47, 21.31], [-4.27, -2.47, 21.31], [-2.01, -3.71, 23.55], [-6.34, -3.8, 23.42], [-4.15, -4.95, 24.91], [-1.99, -1.25, 25.12], [-0.06, -2.53, 26.87], [2.17, -13.56, 26.31], [-4.34, -4.67, 28.19], [2.1, -11.12, 7.15], [0.02, -12.32, 8.96], [2.1, -8.65, 8.88], [4.29, -9.86, 10.41], [-0.02, -9.88, 10.5], [2.16, -11.08, 12.0], [4.24, -7.42, 12.0], [2.14, -8.63, 14.05], [0.0, -12.33, 14.05], [0.0, -9.87, 16.14], [4.27, -9.87, 16.14], [4.27, -7.4, 17.68], [2.14, -11.1, 17.68], [2.14, -8.63, 19.22], [0.0, -12.33, 19.22], [4.27, -9.87, 21.31], [0.0, -9.87, 21.31], [2.31, -11.06, 23.5], [-2.12, -11.07, 23.4], [0.07, -12.37, 24.85], [2.23, -8.56, 24.94], [4.57, -9.74, 26.73], [0.01, -10.0, 26.29], [2.26, -11.0, 27.82], [-0.16, -4.83, 40.19], [-4.26, -6.65, 39.7], [-2.94, -3.77, 39.69], [0.32, -7.79, 39.7], [-2.29, -8.53, 39.01], [-0.06, -2.93, 38.37], [-1.85, -5.71, 38.37], [1.45, -5.88, 38.38], [1.98, -8.54, 37.49], [-2.25, -10.4, 36.92], [-0.69, -7.57, 36.91], [-3.93, -7.64, 36.92], [-0.15, -4.84, 36.19], [1.98, -6.67, 35.43], [0.37, -9.47, 35.43], [-2.81, -5.78, 35.44], [-2.29, -8.54, 34.74], [-0.16, -6.73, 33.95], [1.48, -3.9, 33.97], [-1.77, -3.9, 33.97], [2.02, -8.54, 33.29], [-2.31, -6.65, 32.5], [2.51, -5.78, 32.47], [-0.66, -9.48, 32.48], [-0.15, -4.79, 31.82], [-4.53, -6.67, 31.01], [3.59, -7.74, 30.91], [0.47, -7.47, 31.14], [-2.21, -8.43, 30.39], [-0.43, -3.04, 29.47], [-1.51, -5.85, 29.62], [1.62, -5.33, 29.67], [-0.16, -12.23, 40.19], [2.15, -10.35, 39.7], [3.47, -7.47, 39.69], [-6.09, -4.09, 39.7], [4.11, -12.23, 39.01], [-0.06, -10.33, 38.37], [4.56, -9.41, 38.37], [1.45, -13.28, 38.38], [-4.43, -4.84, 37.49], [-2.25, -3.0, 36.92], [5.72, -11.27, 36.91], [2.48, -11.34, 36.92], [-0.15, -12.24, 36.19], [-4.43, -2.97, 35.43], [0.37, -2.07, 35.43], [3.6, -9.48, 35.44], [4.12, -12.24, 34.74], [-0.19, -14.14, 33.97], [1.44, -11.3, 33.95], [-1.81, -11.29, 33.98], [-4.41, -4.85, 33.28], [4.07, -10.38, 32.49], [-3.89, -2.09, 32.5], [-0.65, -2.09, 32.51], [-0.27, -12.31, 31.92], [1.8, -10.37, 31.08], [-2.72, -3.98, 31.04], [-5.97, -3.87, 31.12], [4.23, -12.2, 30.39], [-0.62, -10.62, 29.76], [4.93, -9.69, 29.44], [1.46, -12.91, 29.97]], "largest_force_eV_per_A": 0.142}, "notes_on_the_results": {"warnings": ["The slab of KLaS₂ carries a field, by which its levels are put 0.54 eV lower at the interface than in its middle. The values are less sure for that.", "The joined cell has rearranged, moving an atom of K in KLaS₂ by 2.4 Å, and another search could end elsewhere.", "Relaxation hadn't settled in the joined cell (0.14 eV/Å)."]}, "run_times": ["structure search with the learned potential PET-MAD and D3 (136 atoms): 187 s on 16 vCPUs (Intel Xeon).", "r²SCAN+rVV10 potentials and edges of a bulk crystal in our DFT code (4 atoms): 7 s on 16 vCPUs (AMD EPYC).", "HSE06 band edges of a bulk crystal in our DFT code (4 atoms): 8 s on 16 vCPUs (AMD EPYC).", "r²SCAN+rVV10 relaxation of a slab in our DFT code, 4 runs (64 to 136 atoms): 63 to 1,124 s each on 16 vCPUs (AMD EPYC, Intel Xeon).", "r²SCAN+rVV10 single point of a slab in our DFT code (136 atoms): 248 s on 60 vCPUs (AMD EPYC).", "r²SCAN+rVV10 single point of a slab in our DFT code, 3 runs (64 to 72 atoms): 75 to 109 s each on 16 vCPUs (AMD EPYC).", "r²SCAN+rVV10 relaxation of a slab in our DFT code (136 atoms): 3,834 s on 16 vCPUs (AMD EPYC).", "r²SCAN+rVV10 relaxation of a slab in our DFT code, 2 runs (136 atoms): 4,005 to 6,120 s each on 16 vCPUs (AMD EPYC).", "r²SCAN+rVV10 single point of a slab in our DFT code (136 atoms): 878 s on 60 vCPUs (AMD EPYC)."]}